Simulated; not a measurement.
{"reaction": "MoO2Br2 + H2O2 → MoO2(OOH)Br + HBr", "what": "Protolysis in the gas: the OOH of H2O2 takes the place of Br on Mo, and that leaves with its H.", "about": "One reaction of two uncharged molecules in the gas. The first is a precursor for atomic layer or chemical vapour deposition, a fragment of one or the product of its earlier exchanges, and the other a co-reactant, etchant, by-product or radical that it may meet. Such reactions run where doses overlap, and are only analogues of those on a surface. The reaction was listed by rule, so the same pair may react faster in another way, and its molecules may never have been made. Each is taken as a monomer, though some, such as BH3 and many of Al's, dimerise. Formulas show which atoms are joined, and no multiple bonds.", "method": {"program": "PySCF 2.15.1, in Gaussian basis sets with density fitting. Elements beyond Kr have scalar-relativistic core potentials, and lighter ones no relativity.", "search": "The learned potential OrbMol-v2 searched each molecule's shapes, conformers and spins. It sought the path from random guesses with the bonds half made, and by drawing the free molecules together, and followed each saddle down on both sides. Isomers of one complex are taken to interconvert freely.", "structures": "The lowest few forms of each molecule and the lowest path's saddles were relaxed in ωB97X-D3(BJ), in def2-TZVP with def2-SVP on C and H. So were that path's intermediates, and the reactants' complex and the deepest one where the potential binds them by over 34 kJ/mol, in one whole spin. That functional also gave the harmonic vibrations (by finite differences), the dipoles, the Mayer bond orders and the Hirshfeld charges, whose free atoms are spherical, spin-restricted Hartree–Fock ones.", "energies": "Single points on those structures in def2-TZVPD, with no counterpoise correction. ωB97M-V is the main method, and each molecule has the spin that is lowest in it. Open shells are unrestricted, and so is a singlet saddle, pair's complex or molecule with a partly filled d shell, where ωB97X-D3(BJ) finds that lower. Those states were tested for stability only in that functional, from which the others start. The d⁰ molecules of Cr, Ru and Os were tested too, unless a doubt says otherwise, but are taken as open shells only where all four functionals prefer that by 8 kJ/mol or more, since exact exchange favours it. Other singlet molecules are restricted and untested. r²SCAN has no exact exchange, and usually puts barriers too low. Spin–orbit coupling is left out, but for the levels of free O, OH and halogen atoms, which are from separate first-order PBE0 runs in our DFT code.", "CCSD(T)": "On restricted Hartree–Fock orbitals with a frozen core, in def2-TZVPP, plus MP2's change on going to def2-QZVPP. It isn't extrapolated to a complete basis. Transition metals' outer s and p shells, and the d shells of Ga to Br and In to I, are correlated in these valence bases with no counterpoise correction, which overbinds their saddles and complexes (by up to 26 kJ/mol, or 39%, in a few tests in MP2).", "thermal_terms": "Ideal gases at 1 bar, of rigid rotors with unscaled harmonic vibrations, each in one conformer. The entropy of modes under about 100 cm⁻¹ is damped by Grimme's formula. All the methods share these terms.", "rates": "Transition-state theory from the free reactants over each saddle, with Eckart's tunnelling. That is in series with their meeting, as hard spheres 5 Å across, and with the products' parting, by detailed balance with such a meeting (or for a single product, with its falling apart at kT/h). They're forward rates, in the limit of high pressure, with any complex in a steady state. An error of 10 kJ/mol changes one eightfold at 300 °C. The shared entropies' error can be tenfold too, and isn't in the spread."}, "known_errors": ["Against measurements on small molecules, ωB97M-V missed three of our five marks. Its reaction enthalpies are off by 7 kJ/mol on average (8%) in 27 cases with no transition metal, which passed, and by 20 (24%) in 14 with one, which missed. Its 16 rates of abstraction are off threefold on average, which passed. Its 12 other rates are off twentyfold, and their changes between like cases by 106%, which missed. The worst are its only two of transition metals: Ti(NMe2)4 with NH3 is ten million times too slow, for no known reason, and Fe(CO)4 with H2, which changes spin, 20,000 times too fast. Its 20 activation energies are off by 7 kJ/mol (42%), which missed. In that order CCSD(T), which lacks that Ti case, is off by 6%, 16%, elevenfold, eightfold and 21%. Four more cases have no calculated rate. Nearly all the rates are of silanes and germanes, and none is of Mo, W, Ru, Rh or Ir, nor of an exchange between centres, a silylation, an addition to an oxo or a transfer of O.", "In 47 random cases with a rate, most of them small, a separate search from other random starts gave one over ten times higher in 1 (2%), by 300,000 times, and over ten times lower in 2.", "DFT refines only the potential's lowest saddle for a stage, unless that fails. "], "molecules": {"MoO2Br2": {"spin": "singlet", "reacting_bonds": ["Mo–Br 2.38 Å, order 1.03"], "charges_e": ["Mo +0.83"], "dipole_D": 1.25, "symmetry_number": 2}, "H2O2": {"spin": "singlet", "reacting_bonds": ["H–O 0.97 Å, order 0.98"], "dipole_D": 1.85, "symmetry_number": 2}, "MoO2(OOH)Br": {"spin": "singlet", "reacting_bonds": ["Mo–O 1.92 Å, order 0.82; summed over that group's 2 donor atoms, 1.05"], "charges_e": ["Mo +0.89"], "dipole_D": 2.59, "symmetry_number": 1}, "HBr": {"spin": "singlet", "reacting_bonds": ["H–Br 1.42 Å, order 0.99"], "dipole_D": 0.95, "symmetry_number": 1}}, "reaction_enthalpy_at_298_K_kJ_mol": {"ωB97M-V": 15.0, "PW6B95-D3(BJ)": 21.9, "PBE0-D3(BJ)": 23.5, "r²SCAN-D4": 8.1, "CCSD(T)": 19.4, "range": "15.4 kJ/mol, 88% of their mean size", "signs": "agree"}, "of_which_zero_point_kJ_mol": -10.0, "reaction_entropy_at_298_K_J_mol_K": -13.3, "ωB97M-V_reaction_free_energy_at_1_bar_kJ_mol": {"100 °C": 19.9, "200 °C": 21.0, "300 °C": 21.9, "400 °C": 22.7}, "paths": [{"whole_spin": "singlet", "tries": 216, "path": "The lowest found. A lower one may exist.", "stages": [{"saddle_between": "the reactants' complex and the products' complex, by descents in DFT", "imaginary_mode_cm-1": "688i", "enthalpy_over_the_free_reactants_at_298_K_kJ_mol": {"ωB97M-V": 40.4, "PW6B95-D3(BJ)": 44.2, "PBE0-D3(BJ)": 38.8, "r²SCAN-D4": 20.8, "CCSD(T)": 38.0, "range": "23.4 kJ/mol, 64% of their mean size", "signs": "agree"}, "of_which_zero_point_kJ_mol": -7.5, "entropy_at_298_K_J_mol_K": -172.8, "parting": ["Mo–Br 3.07 Å, order 0.36", "H–O 1.26 Å, order 0.39"], "forming": ["Mo–O 2.07 Å, order 0.52; summed over that group's 2 donor atoms, 0.78", "H–Br 1.65 Å, order 0.57"], "charge_on_the_first_reactants_atoms_e": -0.07, "structure_Å": "Mo 0.00 0.00 0.00; Br 2.34 0.21 0.52; Br 0.54 -3.00 -0.31; O -0.48 1.55 -0.31; O -0.80 -0.44 1.38; O -0.95 -0.99 -1.55; H -0.61 -2.11 -1.09; O 0.29 -0.63 -2.18; H 0.81 -1.48 -2.15"}], "lowest_complexes_found": [{"what": "the reactants' complex", "enthalpy_over_the_free_reactants_at_298_K_kJ_mol": {"ωB97M-V": -35.3, "PW6B95-D3(BJ)": -32.2, "PBE0-D3(BJ)": -31.4, "r²SCAN-D4": -36.2, "range": "4.8 kJ/mol, 14% of their mean size", "signs": "agree"}, "entropy_at_298_K_J_mol_K": -153.8, "parting": ["Mo–Br 2.42 Å, order 0.98", "H–O 0.97 Å, order 0.95"], "forming": ["Mo–O 2.55 Å, order 0.22; summed over that group's 2 donor atoms, 0.24", "H–Br 2.81 Å, order 0.00"], "charge_on_the_first_reactants_atoms_e": -0.07}]}], "rates": {"°C": [100, 200, 300, 400], "log10_rate_constant_cm3_per_molecule_and_s": {"ωB97M-V": [-21.0, -19.7, -18.8, -18.2], "PW6B95-D3(BJ)": [-21.5, -20.1, -19.2, -18.5], "PBE0-D3(BJ)": [-20.8, -19.5, -18.7, -18.0], "r²SCAN-D4": [-18.2, -17.5, -17.0, -16.6], "CCSD(T)": [-20.7, -19.4, -18.6, -18.0], "range": [3.3, 2.6, 2.2, 1.9]}, "ωB97M-V_log10_chance_per_collision": [-11.6, -10.3, -9.5, -8.9], "ωB97M-V_limited_at_300_°C_by": "a saddle", "ωB97M-V_tunnelling_factor_at_the_highest_saddle": [1.4, 1.2, 1.1, 1.1]}, "run_times": ["search over shapes, conformers and spins, with the learned potential OrbMol-v2, 4 runs (2 to 7 atoms): 14 to 22 s each on 4 vCPUs (AMD EPYC, Intel Xeon).", "ωB97X-D3(BJ) relaxations and vibrations, and single points in four functionals, in PySCF, 2 runs (5 to 7 atoms): 280 to 811 s each on 8 vCPUs (AMD EPYC).", "ωB97X-D3(BJ) relaxations and vibrations, and single points in four functionals, in PySCF, 2 runs (2 to 4 atoms): 10 to 23 s each on 4 vCPUs (AMD EPYC).", "search for a reaction's path, with the learned potential OrbMol-v2, 2 runs (9 atoms): 280 to 564 s each on 16 vCPUs (AMD EPYC).", "ωB97X-D3(BJ) saddle search and vibrations, and single points in four functionals, in PySCF (9 atoms): 2,451 s on 8 vCPUs (AMD EPYC).", "ωB97X-D3(BJ) relaxation of a complex, its vibrations, and single points in four functionals, in PySCF (9 atoms): 1,066 s on 8 vCPUs (AMD EPYC).", "CCSD(T) in a triple-zeta basis, and MP2 in that and a quadruple-zeta one, in PySCF, 2 runs (7 to 9 atoms): 1,203 to 3,360 s each on 16 vCPUs (AMD EPYC).", "CCSD(T) in a triple-zeta basis, and MP2 in that and a quadruple-zeta one, in PySCF (5 atoms): 796 s on 8 vCPUs (AMD EPYC).", "CCSD(T) in a triple-zeta basis, and MP2 in that and a quadruple-zeta one, in PySCF, 2 runs (2 to 4 atoms): 6 to 10 s each on 4 vCPUs (AMD EPYC)."]}